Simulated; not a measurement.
{"formula": "LaYPt2Ge4", "space_group": "Immm", "property": "Bader charges", "method": {"name": "r²SCAN, with Bader's analysis of the density", "program": "our DFT code", "known_error": "In our tests on over 100 crystals, our DFT code's and VASP's mean charges of an element differed by 0.01 e in the median, and by about 0.3 e at most, in perchlorates, where our DFT code's match a calculation with all the electrons."}, "notes": ["Sites are numbered by element in the order of the structure's list, and are given only where an element's atoms differ by 0.05 e or more.", "A Bader charge is not an oxidation state: in a salt it's usually smaller, and in an alloy it also counts how the atoms share the space.", "Our own script averages the atoms' charges, and gives any maximum of the density on a bond between two like atoms of a non-metal or metalloid to those atoms.", "Electrons between the atoms, as in an electride, count as an atom's unless the density has a maximum there.", "The values leave out spin–orbit coupling."], "values": {"mean_charges_e": {"La": 1.59, "Y": 1.72, "Pt": -1.3, "Ge": -0.18}, "charges_of_unlike_sites_e": {"Ge1": -0.16, "Ge2": -0.64, "Ge3": 0.04}, "mean_basin_volumes_Å3": {"La": 22.3, "Y": 14.8, "Pt": 23.2, "Ge": 19.2}}, "structure": {"cell": {"a": 4.42, "b": 8.747, "c": 16.565}, "sites": [["La", "4g", 0, 0.2432, 0], ["Y", "4i", 0, 0, 0.202], ["Pt", "8l", 0, 0.2465, 0.348], ["Ge", "4i", 0, 0, 0.4262], ["Ge", "4j", 0.5, 0, 0.0757], ["Ge", "8l", 0, 0.3502, 0.2008]], "relaxed_in": "r²SCAN", "starting_structure": "a guess, made by putting other elements into another crystal's structure, and relaxing or resizing it with learned potentials"}, "ground_state": {"method": "r²SCAN", "program": "our DFT code", "energy_above_hull_meV_per_atom": 0, "magnetic_order": "none"}, "run_times": {"this_property": ["Our DFT code, r²SCAN single point with Bader charges (16 atoms, 288 k-points): 18 s on 16 vCPUs (AMD EPYC)."]}}